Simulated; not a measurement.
{"subject": "Diffusion of B as an interstitial along the (211) twin boundary of MoSi2 (C11b)", "series": ["Interstitials diffusing along the (211) twin boundary of MoSi2 (C11b), in which the moving element changes", "Diffusion of B as an interstitial along grain boundaries of MoSi2 (C11b), in which the boundary changes"], "method": "Plane-wave PAW r²SCAN, at a cutoff of 450 eV, with no spin–orbit coupling, zero-point energy, tunnelling or entropy. The periodic cell has 162 sites and one defect, 8.4 Å from its images. Its size is fixed, as are the atoms at its second boundary, 12.9 Å away. The perfect crystal's cell has 81 sites, and meshes that are about as dense. The perfect crystal's lowest form was also relaxed in r²SCAN in a cell of 432 sites. That changes its lowest energy by -0.38 eV in r²SCAN, -0.33 eV in PBEsol and -0.31 eV in RPBE, and the segregation energies count from there. The perfect crystal's barriers are still the smaller cell's. A learned potential proposed the defect's forms and the hops between them, some of several atoms at once, within about 4.5 Å of the boundary. An optimiser of ours then relaxed on r²SCAN's forces the forms that might be lowest, and the forms and saddles of the lowest routes, aiming at 0.03 eV/Å, on 4 k-points and with a Gaussian smearing of 0.25 eV. Those runs had no spin. Hops in which atoms pass from site to site in a ring round the cell, or that take an antisite about half its width from the rest of the defect, were left out. Each relaxed hop was traced from end to end, in steps that move no atom by more than about 1 Å, so a short one may have no points but its ends and its top. No frequencies were calculated. Each energy is a single point on 27 k-points, with a search for lower electronic states, extrapolated from a smearing of 0.15 eV. There the program solves a few k-points and interpolates to the rest, and the search's trials take a coarser mesh. The other methods are such single points on r²SCAN's deciding structures, on 27 k-points, scaled to their own volume of MoSi2: PBEsol (300 eV, lengths × 0.9978) and RPBE (300 eV, lengths × 1.0101). Lengths, charges and moments are r²SCAN's. A route is a chain of hops that carries B on without end, at least partly along the named direction, and its migration barrier is its highest point over that defect's lowest form. Each migration barrier counts from the lowest state in its own cell, so where the boundary binds the mover it can have a higher one than the crystal and still carry more.", "known_errors": "In random cases without a gap, a second search, twice as hard and on another potential, changed the easiest direction's value by 0.03 eV on average (2% of the mean value), and by over 0.1 eV in 4 of 32, and the other direction's by 0.02 eV on average (1% of the mean value), and by over 0.1 eV in 3 of 32. In tests, mostly of metals' grain boundaries, a new search in a cell of about twice the area changed the easiest direction's value by 0.15 eV on average (8% of the mean value), and by over 0.1 eV in 7 of 12, and the other direction's by 0.13 eV on average (6% of the mean value), and by over 0.1 eV in 3 of 11. One ordered boundary or interface at 0 K isn't a real one, which is more disordered and has many routes. In MoSi2 and WSi2 a defect's energy can converge slowly with the cell's size. So a weak binding's sign may differ at a lower coverage. ", "lab_check": "Too few measurements could be compared to pass or fail our migration barriers in conducting compounds. The mean error of r²SCAN was 1.56 eV for 3 loosely measured activation energies of guests in films of TiN (205% of their size, with all of ours too high). Such measurements disagree widely, and a film may have open gaps between its grains.", "clean_boundary": {"method": "r²SCAN", "crystal": "C11b", "disorientation_deg": 42.11, "energy_J_m2": 1.551, "excess_volume_A": 0.22, "work_of_separation_J_m2": 3.24, "roomiest_hole_radius_A": 2.23, "roomiest_hole_radius_in_the_bulk_A": 1.73, "repeat_in_coincidence_cells": 1, "found_by": "A search of 886 trials on interatomic potentials, ranked by the learned PET-MAD, varied the grains' slide, the boundary's number of atoms and its repeat, at the crystal's composition. r²SCAN relaxed the lowest candidates, and this is the lowest of those that ended soundly, or the simplest that ties with it."}, "in_the_perfect_crystal": [{"defect": "B as an interstitial", "searched": {"PET-MAD": {"starts": 30, "forms": 3, "paths": 15}, "r²SCAN": {"forms": 2, "paths": 1, "further_tops_looked_at": 1}}, "forms": [{"form": "A", "B": {"neighbours_A": {"Si": [1.99, 1.99, 1.99, 1.99], "Mo": [2.48, 2.49, 2.49, 2.49]}, "next_atom_beyond_those_A": 3.63, "Voronoi_volume_A3": 8.9, "Bader_charge_e": -2.36}, "over_the_lowest_form_eV": {"r²SCAN": 0.0}}, {"form": "B", "B": {"neighbours_A": {"Mo": [1.91, 1.91], "Si": [2.11, 2.11, 2.11, 2.11]}, "next_atom_beyond_those_A": 3.11, "Voronoi_volume_A3": 8.6, "Bader_charge_e": -1.7}, "over_the_lowest_form_eV": {"r²SCAN": 1.64}}], "main_hops": [{"hop": 1, "between_forms": ["A", "B"], "atoms_that_move_A": [["B", 1.95]], "B_at_the_top": {"neighbours_A": {"Si": [1.96, 1.96, 2.49, 2.5, 2.53, 2.54], "Mo": [2.02, 2.02]}, "next_atom_beyond_those_A": 3.51, "Voronoi_volume_A3": 9.0, "Bader_charge_e": -1.57}, "top_over_its_two_ends_eV": {"r²SCAN": [2.15, 0.51]}, "top_over_the_lowest_form_eV": {"r²SCAN": 2.15}}], "lowest_route_in_any_direction": {"hops_in_a_repeat": 4, "repeat_A": 7.82, "highest_hop": 1, "migration_barrier_eV": {"r²SCAN": 2.15, "PBEsol": 1.95, "RPBE": 1.8}}}], "at_the_boundary": [{"defect": "B as an interstitial", "searched": {"PET-MAD": {"starts": 108, "forms": 16, "paths": 190}, "r²SCAN": {"forms": 5, "paths": 7, "further_tops_looked_at": 9}}, "forms": [{"form": "A", "B": {"height_A": 0.05, "neighbours_A": {"Si": [1.88, 1.91, 1.94]}, "next_atom_beyond_those_A": 2.28, "Voronoi_volume_A3": 10.8, "Bader_charge_e": -2.32}, "atoms_between_sites": ["B", "Si"], "host_atoms_well_off_their_sites": 1, "over_the_lowest_form_eV": {"r²SCAN": 0.0}}, {"form": "B", "B": {"height_A": 0.0, "neighbours_A": {"Si": [2.06, 2.06, 2.42, 2.42, 2.43], "Mo": [2.21, 2.21, 2.29]}, "next_atom_beyond_those_A": 2.84, "Voronoi_volume_A3": 9.6, "Bader_charge_e": -1.36}, "over_the_lowest_form_eV": {"r²SCAN": 0.48}}, {"form": "C", "B": {"height_A": 0.29, "neighbours_A": {"Si": [1.9, 1.91, 2.06], "Mo": [2.22]}, "next_atom_beyond_those_A": 2.45, "Voronoi_volume_A3": 11.0, "Bader_charge_e": -2.07}, "atoms_between_sites": ["B", "Si"], "host_atoms_well_off_their_sites": 1, "over_the_lowest_form_eV": {"r²SCAN": 0.56}}], "main_hops": [{"hop": 1, "between_forms": ["A", "B"], "atoms_that_move_A": [["B", 1.6]], "B_at_the_top": {"height_A": 0.0, "neighbours_A": {"Si": [1.93, 1.94, 2.29], "Mo": [2.08, 2.09]}, "next_atom_beyond_those_A": 2.81, "Voronoi_volume_A3": 10.0, "Bader_charge_e": -1.76}, "top_over_its_two_ends_eV": {"r²SCAN": [0.96, 0.48]}, "top_over_the_lowest_form_eV": {"r²SCAN": 0.96}}, {"hop": 2, "between_forms": ["C", "B"], "atoms_that_move_A": [["B", 2.61], ["Si", 0.89]], "B_at_the_top": {"height_A": 0.16, "neighbours_A": {"Si": [1.99, 2.04, 2.07, 2.2]}, "next_atom_beyond_those_A": 2.44, "Voronoi_volume_A3": 10.2, "Bader_charge_e": -1.7}, "top_over_its_two_ends_eV": {"r²SCAN": [0.41, 0.48]}, "top_over_the_lowest_form_eV": {"r²SCAN": 0.97}}, {"hop": 3, "between_forms": ["C", "A"], "atoms_that_move_A": [["B", 1.96]], "B_at_the_top": {"height_A": 0.71, "neighbours_A": {"Si": [1.86, 2.0], "Mo": [2.14]}, "next_atom_beyond_those_A": 2.61, "Voronoi_volume_A3": 11.6, "Bader_charge_e": -1.41}, "top_over_its_two_ends_eV": {"r²SCAN": [0.63, 1.18]}, "top_over_the_lowest_form_eV": {"r²SCAN": 1.18}}], "lowest_route_along_[1-20]": {"hops_in_a_repeat": 3, "repeat_A": {"[1-20]": 2.15, "[21-5]": 3.97}, "highest_hop": 3, "migration_barrier_eV": {"r²SCAN": 1.18, "PBEsol": 0.99, "RPBE": 1.01}}, "lowest_route_along_[21-5]": {"hops_in_a_repeat": 3, "repeat_A": {"[1-20]": 2.15, "[21-5]": 3.97}, "highest_hop": 3, "migration_barrier_eV": {"r²SCAN": 1.18, "PBEsol": 0.99, "RPBE": 1.01}}}], "result": {"in the perfect crystal": {"migration_barrier_eV": {"r²SCAN": 2.15, "PBEsol": 1.95, "RPBE": 1.8}}, "along [1-20]": {"migration_barrier_eV": {"r²SCAN": 1.18, "PBEsol": 0.99, "RPBE": 1.01}}, "along [21-5]": {"migration_barrier_eV": {"r²SCAN": 1.18, "PBEsol": 0.99, "RPBE": 1.01}}, "segregation_energy_eV_negative_if_bound": {"r²SCAN": -1.2, "PBEsol": -1.05, "RPBE": -1.15}, "easiest_top_over_the_lowest_state_in_the_perfect_crystal_eV": {"r²SCAN": -0.02, "PBEsol": -0.05, "RPBE": -0.14}, "easiest_direction_less_the_perfect_crystal_eV": {"r²SCAN": -0.97, "PBEsol": -0.95, "RPBE": -0.79}, "agreement": "The methods agree on the sign. In r²SCAN, PBEsol and RPBE the migration barrier is lower along the boundary. They span 0.18 eV, or 19% of the largest.", "with_the_segregation_energy_counted": {"about": "That difference plus the segregation energy is the change in the activation energy of the flux that this defect carries, while it's dilute and in equilibrium with the perfect crystal. A strongly bound one soon fills its sites, and then gains less. Another defect may carry more.", "easiest_direction_less_the_perfect_crystal_eV": {"r²SCAN": -2.17, "PBEsol": -2.0, "RPBE": -1.94}, "agreement": "The methods agree on the sign. In r²SCAN, PBEsol and RPBE that flux has a lower activation energy along the boundary. They span 0.23 eV, or 11% of the largest."}, "log10_rates": {"about": "The common logarithm of (kT/h) exp(−E/kT), per second, with that migration barrier as E. The prefactor is assumed, and entropies and correlation are left out, so it may be off by a few powers of ten. It's for a defect that is already there.", "at_100_C": {"easiest direction": {"r²SCAN": -3.0, "PBEsol": -0.5, "RPBE": -0.8, "spread": 2.5}, "perfect crystal": {"r²SCAN": -16.1, "PBEsol": -13.4, "RPBE": -11.4, "spread": 4.7}}, "at_400_C": {"easiest direction": {"r²SCAN": 4.3, "PBEsol": 5.7, "RPBE": 5.6, "spread": 1.4}, "perfect crystal": {"r²SCAN": -2.9, "PBEsol": -1.5, "RPBE": -0.3, "spread": 2.6}}}}, "structures": {"of": "B as an interstitial, at the boundary, relaxed in r²SCAN", "cell_A": [[9.3072, 3.9741, 0.0], [-2.8638, 7.9482, 0.0], [0.0, 0.0, 25.7905]], "boundary_at_z_A": 12.9, "symbols": "Si Si Mo Si Mo Si Si Mo Si Si Si Mo Si Mo Si Si Mo Si Si Si Mo Si Mo Si Si Mo Si Si Mo Si Si Mo Si Si Mo Si Si Mo Si Si Mo Si Si Mo Si Si Mo Si Si Si Mo Si Mo Si Si Mo Si Si Mo Si Si Mo Si Si Mo Si Si Mo Si Si Mo Si Si Mo Si Si Mo Si Si Mo Si Si Mo Si Si Mo Si Si Mo Si Si Mo Si Si Si Mo Si Mo Si Si Mo Si Si Mo Si Si Mo Si Si Mo Si Si Mo Si Si Mo Si Si Mo Si Si Mo Si Si Mo Si Si Mo Si Si Mo Si Si Mo Si Si Mo Si Si Si Mo Si Mo Si Si Mo Si Si Mo Si Si Mo Si Si Mo Si Si Mo Si Si Mo Si B", "lowest_form_A": [[2.42, 1.41, 0.0], [4.62, 0.12, 0.0], [2.23, -1.09, 0.0], [4.27, -2.28, 1.23], [6.46, -0.9, 1.56], [1.44, 0.48, 1.99], [1.44, 0.48, 23.8], [6.46, -0.9, 24.23], [4.27, -2.28, 24.56], [4.56, 5.38, 0.0], [6.77, 4.1, 0.0], [4.38, 2.89, 0.0], [6.42, 1.69, 1.23], [8.61, 3.08, 1.56], [3.59, 4.45, 1.99], [3.59, 4.45, 23.8], [8.61, 3.08, 24.23], [6.42, 1.69, 24.56], [6.71, 9.36, 0.0], [8.92, 8.07, 0.0], [6.52, 6.86, 0.0], [8.56, 5.66, 1.23], [10.75, 7.05, 1.56], [5.74, 8.43, 1.99], [5.74, 8.43, 23.8], [10.75, 7.05, 24.23], [8.56, 5.66, 24.56], [3.61, 1.92, 2.44], [3.57, -0.65, 2.94], [5.7, 0.74, 3.42], [5.73, -1.79, 3.84], [0.71, -0.4, 4.32], [2.85, 1.01, 4.82], [2.86, -1.52, 5.24], [5.01, -0.13, 5.74], [5.0, -2.71, 6.2], [2.14, 2.71, 6.66], [2.13, 0.13, 7.13], [4.28, 1.52, 7.63], [4.29, -1.02, 8.05], [6.43, 0.39, 8.55], [1.4, 1.78, 9.0], [1.44, -0.75, 9.45], [3.57, 0.64, 9.93], [3.53, -1.92, 10.42], [5.72, -0.48, 10.88], [0.66, 0.88, 11.31], [2.71, 2.23, 11.53], [4.71, -1.37, 12.89], [2.51, -0.13, 12.86], [4.94, 1.14, 12.91], [2.72, 2.19, 14.19], [0.68, 0.88, 14.48], [5.73, -0.48, 14.9], [3.55, -1.91, 15.36], [3.6, 0.66, 15.87], [1.46, -0.75, 16.33], [1.41, 1.78, 16.78], [6.46, 0.39, 17.24], [4.3, -1.02, 17.74], [4.29, 1.52, 18.17], [2.14, 0.13, 18.65], [2.15, 2.71, 19.13], [5.01, -2.71, 19.59], [5.02, -0.13, 20.05], [2.87, -1.52, 20.55], [2.86, 1.01, 20.97], [0.72, -0.39, 21.47], [5.74, -1.79, 21.95], [5.7, 0.74, 22.37], [3.57, -0.65, 22.85], [3.62, 1.92, 23.36], [5.76, 5.89, 2.44], [5.72, 3.32, 2.94], [7.85, 4.71, 3.42], [7.88, 2.18, 3.84], [2.86, 3.58, 4.32], [5.0, 4.99, 4.82], [5.01, 2.45, 5.24], [7.15, 3.84, 5.74], [7.15, 1.26, 6.2], [4.29, 6.68, 6.67], [4.28, 4.1, 7.13], [6.43, 5.49, 7.62], [6.44, 2.95, 8.05], [8.58, 4.36, 8.55], [3.56, 5.76, 9.03], [3.6, 3.24, 9.45], [5.73, 4.62, 9.91], [5.68, 2.05, 10.47], [7.85, 3.48, 10.84], [2.77, 4.88, 11.31], [5.0, 6.18, 11.69], [7.05, 2.5, 12.84], [5.18, 3.78, 13.56], [7.15, 5.04, 12.91], [5.04, 6.3, 14.08], [2.83, 4.87, 14.46], [7.9, 3.46, 14.92], [5.72, 2.03, 15.36], [5.74, 4.61, 15.82], [3.58, 3.22, 16.35], [3.58, 5.77, 16.76], [8.58, 4.37, 17.24], [6.45, 2.96, 17.74], [6.45, 5.5, 18.2], [4.3, 4.11, 18.65], [4.3, 6.68, 19.12], [7.16, 1.26, 19.59], [7.16, 3.84, 20.05], [5.02, 2.45, 20.55], [5.01, 4.99, 20.98], [2.87, 3.58, 21.46], [7.88, 2.18, 21.96], [7.85, 4.71, 22.38], [5.72, 3.32, 22.85], [5.76, 5.89, 23.36], [7.91, 9.87, 2.44], [7.86, 7.29, 2.94], [9.99, 8.69, 3.42], [10.03, 6.16, 3.84], [5.01, 7.55, 4.32], [7.15, 8.96, 4.82], [7.16, 6.42, 5.24], [9.3, 7.82, 5.74], [9.3, 5.24, 6.2], [6.44, 10.65, 6.67], [6.43, 8.07, 7.13], [8.57, 9.46, 7.62], [8.58, 6.93, 8.05], [10.72, 8.34, 8.54], [5.71, 9.72, 9.03], [5.74, 7.18, 9.46], [7.87, 8.6, 9.93], [7.82, 6.03, 10.44], [9.96, 7.48, 10.86], [5.01, 8.79, 11.31], [7.17, 10.22, 11.66], [9.07, 6.56, 12.9], [6.84, 7.79, 12.84], [9.21, 9.04, 12.89], [7.21, 10.22, 14.12], [5.02, 8.82, 14.48], [9.98, 7.49, 14.92], [7.86, 6.03, 15.36], [7.89, 8.6, 15.87], [5.76, 7.2, 16.33], [5.73, 9.73, 16.77], [10.74, 8.35, 17.24], [8.6, 6.93, 17.74], [8.59, 9.47, 18.17], [6.44, 8.07, 18.66], [6.45, 10.66, 19.13], [9.31, 5.24, 19.59], [9.31, 7.82, 20.05], [7.17, 6.43, 20.56], [7.16, 8.96, 20.98], [5.01, 7.55, 21.47], [10.03, 6.16, 21.95], [10.0, 8.69, 22.37], [7.87, 7.3, 22.85], [7.91, 9.87, 23.36], [3.49, 3.36, 12.85]], "top_of_the_easiest_route_A": [[2.42, 1.41, 0.0], [4.62, 0.12, 0.0], [2.23, -1.09, 0.0], [4.27, -2.28, 1.23], [6.46, -0.9, 1.56], [1.44, 0.48, 1.99], [1.44, 0.48, 23.8], [6.46, -0.9, 24.23], [4.27, -2.28, 24.56], [4.56, 5.38, 0.0], [6.77, 4.1, 0.0], [4.38, 2.89, 0.0], [6.42, 1.69, 1.23], [8.61, 3.08, 1.56], [3.59, 4.45, 1.99], [3.59, 4.45, 23.8], [8.61, 3.08, 24.23], [6.42, 1.69, 24.56], [6.71, 9.36, 0.0], [8.92, 8.07, 0.0], [6.52, 6.86, 0.0], [8.56, 5.66, 1.23], [10.75, 7.05, 1.56], [5.74, 8.43, 1.99], [5.74, 8.43, 23.8], [10.75, 7.05, 24.23], [8.56, 5.66, 24.56], [3.61, 1.92, 2.44], [3.56, -0.66, 2.94], [5.69, 0.74, 3.42], [5.72, -1.79, 3.84], [0.7, -0.4, 4.32], [2.84, 1.01, 4.82], [2.85, -1.52, 5.24], [4.99, -0.13, 5.74], [4.98, -2.71, 6.2], [2.12, 2.71, 6.67], [2.11, 0.13, 7.13], [4.25, 1.51, 7.63], [4.26, -1.02, 8.06], [6.4, 0.39, 8.56], [1.38, 1.79, 9.02], [1.39, -0.76, 9.42], [3.53, 0.64, 9.96], [3.5, -1.92, 10.46], [5.67, -0.48, 10.86], [0.59, 0.91, 11.26], [2.78, 2.24, 11.72], [4.92, -1.47, 12.88], [3.02, -0.25, 13.72], [5.02, 1.07, 12.94], [2.93, 2.33, 14.07], [0.72, 0.9, 14.44], [5.81, -0.5, 14.92], [3.63, -1.97, 15.39], [3.63, 0.65, 15.86], [1.46, -0.75, 16.34], [1.46, 1.79, 16.76], [6.47, 0.4, 17.24], [4.34, -1.02, 17.74], [4.34, 1.53, 18.21], [2.18, 0.13, 18.65], [2.17, 2.71, 19.12], [5.04, -2.71, 19.59], [5.04, -0.13, 20.05], [2.89, -1.52, 20.55], [2.88, 1.02, 20.98], [0.73, -0.39, 21.46], [5.75, -1.79, 21.95], [5.72, 0.74, 22.38], [3.58, -0.65, 22.85], [3.62, 1.92, 23.36], [5.75, 5.89, 2.44], [5.71, 3.32, 2.94], [7.84, 4.71, 3.41], [7.87, 2.18, 3.84], [2.85, 3.58, 4.32], [4.98, 4.99, 4.82], [4.99, 2.45, 5.24], [7.13, 3.84, 5.74], [7.13, 1.26, 6.2], [4.26, 6.68, 6.67], [4.26, 4.1, 7.14], [6.4, 5.49, 7.62], [6.4, 2.95, 8.05], [8.54, 4.36, 8.52], [3.53, 5.75, 9.03], [3.55, 3.21, 9.47], [5.69, 4.62, 9.94], [5.64, 2.05, 10.46], [7.8, 3.5, 10.86], [2.83, 4.84, 11.3], [5.0, 6.26, 11.67], [6.92, 2.58, 12.92], [4.71, 3.82, 12.81], [7.09, 5.07, 12.88], [5.1, 6.24, 14.12], [2.91, 4.85, 14.49], [7.9, 3.51, 14.9], [5.75, 2.06, 15.36], [5.78, 4.63, 15.87], [3.65, 3.23, 16.33], [3.62, 5.76, 16.77], [8.63, 4.37, 17.23], [6.48, 2.96, 17.74], [6.47, 5.5, 18.16], [4.32, 4.1, 18.66], [4.33, 6.68, 19.13], [7.19, 1.27, 19.59], [7.19, 3.85, 20.05], [5.04, 2.46, 20.56], [5.03, 4.99, 20.98], [2.88, 3.58, 21.47], [7.9, 2.19, 21.95], [7.86, 4.72, 22.37], [5.73, 3.32, 22.85], [5.77, 5.9, 23.36], [7.9, 9.87, 2.44], [7.86, 7.29, 2.94], [9.99, 8.68, 3.41], [10.02, 6.16, 3.84], [4.99, 7.55, 4.32], [7.13, 8.96, 4.82], [7.14, 6.42, 5.24], [9.28, 7.82, 5.74], [9.27, 5.24, 6.19], [6.41, 10.65, 6.66], [6.4, 8.07, 7.13], [8.55, 9.46, 7.62], [8.56, 6.93, 8.04], [10.7, 8.34, 8.54], [5.67, 9.73, 9.01], [5.7, 7.2, 9.45], [7.84, 8.59, 9.92], [7.77, 6.04, 10.41], [9.98, 7.47, 10.86], [4.95, 8.84, 11.31], [7.01, 10.18, 11.61], [9.04, 6.58, 12.88], [6.83, 7.83, 12.86], [9.24, 9.11, 12.87], [7.15, 10.21, 14.1], [5.03, 8.84, 14.47], [10.06, 7.46, 14.89], [7.89, 6.03, 15.34], [7.93, 8.61, 15.85], [5.8, 7.2, 16.32], [5.75, 9.74, 16.76], [10.78, 8.33, 17.24], [8.63, 6.93, 17.73], [8.62, 9.47, 18.16], [6.47, 8.08, 18.65], [6.47, 10.66, 19.12], [9.33, 5.24, 19.59], [9.33, 7.82, 20.05], [7.19, 6.43, 20.55], [7.17, 8.96, 20.97], [5.03, 7.56, 21.47], [10.04, 6.16, 21.95], [10.01, 8.69, 22.37], [7.88, 7.3, 22.85], [7.92, 9.87, 23.36], [1.97, -0.44, 12.18]]}, "notes_on_the_results": {"doubts": ["For B as an interstitial, at the boundary: its lowest form also has Si of the clean cell over 0.7 Å from any site, as when the guest pushes an atom aside or takes its place."]}, "run_times": ["search for forms and paths on the learned potential PET-MAD (163 atoms): 1,172 s on 16 vCPUs (Intel Xeon).", "r²SCAN relaxations of forms, paths and saddles in the DFT code, 7 runs (163 atoms): 15 to 105 s each on one H100.", "force constants on the learned potential PET-MAD, from which DFT's optimiser starts, 5 runs (163 atoms): 59 to 144 s each on 8 vCPUs (AMD EPYC, Intel Xeon).", "search for forms and paths on the learned potential PET-MAD, 10 runs (82 to 163 atoms): 2 to 1,123 s each on 8 vCPUs (AMD EPYC, Intel Xeon).", "r²SCAN single point, with a search for lower electronic states, in the DFT code, 8 runs (163 to 433 atoms): 33 to 69 s each on one H100.", "PBEsol stresses of the perfect crystal, for its lattice, in the DFT code (3 atoms): 20 s on 16 vCPUs (AMD EPYC).", "PBEsol single point, with a search for lower electronic states, in the DFT code, 4 runs (163 to 433 atoms): 16 to 35 s each on one H100.", "RPBE stresses of the perfect crystal, for its lattice, in the DFT code (3 atoms): 19 s on 16 vCPUs (AMD EPYC).", "RPBE single point, with a search for lower electronic states, in the DFT code, 4 runs (163 to 433 atoms): 18 to 32 s each on one H100.", "r²SCAN single point, with a search for lower electronic states, in the DFT code (162 atoms): 27 s on one H200.", "PBEsol single point, with a search for lower electronic states, in the DFT code (162 atoms): 14 s on one H200.", "RPBE single point, with a search for lower electronic states, in the DFT code (162 atoms): 22 s on one H200.", "r²SCAN relaxations of forms, paths and saddles in the DFT code, 3 runs (82 atoms): 178 to 256 s each on 8 vCPUs (AMD EPYC, AMD EPYC 9755).", "r²SCAN single point, with a search for lower electronic states, in the DFT code, 5 runs (81 to 82 atoms): 230 to 514 s each on 8 vCPUs (AMD EPYC, AMD EPYC 9755, Intel Xeon).", "PBEsol single point, with a search for lower electronic states, in the DFT code, 4 runs (81 to 82 atoms): 78 to 122 s each on 8 vCPUs (AMD EPYC, AMD EPYC 9755).", "RPBE single point, with a search for lower electronic states, in the DFT code, 4 runs (81 to 82 atoms): 99 to 152 s each on 8 vCPUs (AMD EPYC, AMD EPYC 9755, Intel Xeon 6975P-C).", "r²SCAN relaxation (82 atoms): 219 s on 8 vCPUs (Intel Xeon).", "rev-vdW-DF2 stresses of the perfect crystal, for its lattice, in the DFT code (3 atoms): 36 s on 16 vCPUs (Intel Xeon).", "rev-vdW-DF2 single point, with a search for lower electronic states, in the DFT code, 2 runs (81 to 82 atoms): 112 to 179 s each on 8 vCPUs (AMD EPYC, Intel Xeon).", "r²SCAN relaxation (433 atoms): 22 s on one H100.", "rev-vdW-DF2 single point, with a search for lower electronic states, in the DFT code, 2 runs (432 to 433 atoms): 22 to 34 s each on one H100."]}